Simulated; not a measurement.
{"formula": "K3ScP2", "space_group": "Ibam", "property": "Bader charges", "method": {"name": "r²SCAN+rVV10, with Bader's analysis of the density", "program": "our DFT code", "known_error": "In our tests on over 100 crystals, our DFT code's and VASP's mean charges of an element differed by 0.01 e in the median, and by about 0.3 e at most, in perchlorates, where our DFT code's match a calculation with all the electrons."}, "notes": ["A Bader charge is not an oxidation state: in a salt it's usually smaller, and in an alloy it also counts how the atoms share the space.", "Our own script averages the atoms' charges, and gives any maximum of the density on a bond between two like atoms of a non-metal or metalloid to those atoms.", "The remaining notes are on the crystal's structure and ground state.", "The gap in r²SCAN+rVV10 is typically 20 to 30% too narrow, by our tests."], "structure": {"cell": {"a": 7.683, "b": 14.488, "c": 6.727}, "sites": [["K", "4a", 0, 0, 0.25], ["K", "8j", 0.2097, 0.3115, 0], ["Sc", "4b", 0.5, 0, 0.25], ["P", "8j", 0.1855, 0.5944, 0]], "relaxed_in": "r²SCAN+rVV10", "starting_structure": "a guess, made by putting other elements into another crystal's structure, and relaxing or resizing it with learned potentials"}, "values": {"mean_charges_e": {"K": 0.75, "Sc": 1.65, "P": -1.95}, "mean_basin_volumes_Å3": {"K": 25.1, "Sc": 12.3, "P": 49.6}}, "ground_state": {"method": "r²SCAN+rVV10", "program": "our DFT code", "energy_above_hull_meV_per_atom": 0, "magnetic_order": "none"}, "run_times": {"this_property": ["Our DFT code, r²SCAN+rVV10 single point with Bader charges (12 atoms, 120 k-points): 18 s on 4 vCPUs (AMD EPYC)."]}}